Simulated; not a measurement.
{"formula": "SrYO(BO3)", "space_group": "Pnma", "property": "orbital make-up of the electronic states", "method": {"name": "r²SCAN, with Löwdin's projections of the states", "program": "our DFT code", "known_error": "In our tests on 61 crystals, our DFT code and VASP agreed within 0.05 eV on a centre and 1 point on a share nine times in ten, but another choice of orbitals often changes a share by 10 to 60% of itself, and typically moves a centre by 0.1 eV, or by 0.3 for an early metal's d and 0.7 for a metal's p."}, "notes": ["Our DFT code projects the states on free atoms' orbitals, made orthogonal by Löwdin's method, and our own script averages over energy, so counts and shares are approximate.", "A shell's centre is the mean energy of the middle 80% of its filled states, over all its element's atoms, and its marks are the means around their 10% and 90% points. Its count includes its share of the bonds, so a formally empty shell has one too.", "What a shell has below the lowest energy that is counted, as in the 2s bands of N, O and F, is left out, so its count can be short.", "Energies are from the valence-band top, and states are counted down to −12 eV. A shell may have gaps between its marks, so its centre is a mean and needn't be a level. Weight in a distant band can pull a mark far out, and the centre too.", "The shares of the highest filled and the lowest empty state are means over any states that are degenerate with them. Those within 0.3 eV can differ, since a flatter band nearby can outweigh that state.", "The empty d shell of Sr is projected on for the shares, and not for the counts.", "The d shells of Sr and Y are wide enough to take in part of the neighbours' states, so their weight in the filled states can be too high.", "The remaining notes are on the crystal's structure and ground state.", "The gap in r²SCAN is typically 20 to 30% too narrow, by our tests."], "caution": "Some of these results are doubtful; see the notes after them.", "values": {"filled_shells": {"Y 4d": {"electrons_per_atom": 1.2, "centre_eV": -2.02, "lower_mark_eV": -4.5, "upper_mark_eV": -0.7}, "B 2p": {"electrons_per_atom": 1.0, "centre_eV": -4.04, "lower_mark_eV": -4.5, "upper_mark_eV": -3.2}, "O 2p": {"electrons_per_atom": 5.0, "centre_eV": -2.01, "lower_mark_eV": -4.8, "upper_mark_eV": -0.4}}, "shares_within_0.3_eV_of_the_valence_band_top_percent": {"O 2p": 94, "Sr 4d": 2, "Y 4d": 2, "the rest": 2}, "shares_within_0.3_eV_of_the_conduction_band_bottom_percent": {"Y 4d": 9, "Sr 4d": 7, "O 2p": 4, "the rest": 80}, "shares_of_the_highest_filled_state_percent": {"O 2p": 97, "Sr 4d": 1, "the rest": 2}, "shares_of_the_lowest_empty_state_percent": {"Y 4d": 5, "Sr 4d": 4, "O 2p": 2, "the rest": 89}}, "structure": {"cell": {"a": 10.925, "b": 3.643, "c": 9.628}, "sites": [["Sr", "4c", 0.0843, 0.25, 0.1561], ["Y", "4c", 0.1097, 0.25, 0.5828], ["B", "4c", 0.2059, 0.25, 0.8645], ["O", "4c", 0.0019, 0.25, 0.3855], ["O", "4c", 0.0786, 0.25, 0.8605], ["O", "4c", 0.2655, 0.25, 0.9907], ["O", "4c", 0.2701, 0.25, 0.7406]], "relaxed_in": "r²SCAN", "starting_structure": "a guess, made by putting other elements into another crystal's structure, and relaxing or resizing it with learned potentials"}, "ground_state": {"method": "r²SCAN", "program": "our DFT code", "energy_above_hull_meV_per_atom": 0, "magnetic_order": "none"}, "notes_on_the_results": {"notes": ["The rest of the states lies in shells that aren't named, such as most elements' outer s, or in no orbital, as between the atoms. At the conduction-band bottom it is so large that the named shells are a poor description. Most metals' empty p shells aren't projected on, so their neighbours' counts and shares take in part of that weight."]}, "run_times": {"this_property": ["Our DFT code, r²SCAN single point with density of states, 2 runs (28 atoms, 63 k-points, 450-point k-mesh for the density of states): 38 s to 2.1 min each on 16 vCPUs.", "Of these, the runs added for the analysis of the shells (methods run: r²SCAN) used 10 vCPU-minutes.", "Of these, the runs added for the analysis of the band edges (methods run: r²SCAN) used 33 vCPU-minutes.", "A calculation may also rest on runs that weren't added for it."]}}